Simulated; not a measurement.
{"film": "amorphous Al–Sn–Zn oxide (Al:Sn:Zn = 1:2:4)", "defect": "one H in an oxygen vacancy", "series": "Single H atoms in oxygen vacancies in amorphous Al–Sn–Zn oxide (Al:Sn:Zn = 1:2:4), from site to site", "method": "Plane-wave PAW DFT in our DFT code, at the one k-point (¼, ¼, ¼) and at the film's own fixed lattice. r²SCAN found the structures, with the middle of a smooth cutoff at 330 eV in the searches and then at 540 eV. HSE06, DD-PBE0 and HISS are single points at those structures, at 510 eV. DD-PBE0 has 1/ε∞ = 0.287 of exact exchange, by the film's calculated ε∞, and HISS is a double range-separated hybrid. An even number of electrons was relaxed without spin, and then tested for a lower magnetic state in r²SCAN, but in the hybrids only at saddles with a narrow gap. \"HSE06, relaxed\" is no single point, but has each structure converged again in HSE06. At each charge DFT relaxed starting structures about the site, and for a full shell that stayed there a learned potential proposed more. The lowest form at the site was taken, which needn't be the lowest in the cell. Where hops were searched, it then settled, step by step, into any lower minimum that it reaches with its electrons kept, either over less than 0.2 eV or, if that minimum is no hop away, by a way no higher than its lowest hop. Values are for the settled form unless they say otherwise. Only forms with the H on metal were searched, and a hydroxyl beside trapped electrons may lie lower, as one did by 1.1 eV in r²SCAN in a cell of amorphous SnO₂. Further electrons count as the defect's if a metal within 4.2 Å of the H has a good share of them, so their trap may be a new bond beside it. Some starts at −1 moved metals, an O or the H by 1 to 3 Å to make room for one, and how fast such a form arises is unknown. The learned potential followed up only the first round of those starts, and only where that gave a new or lower form. A hop moves an O or H by over 1.5 Å to another site, or changes what an H is bonded to. It keeps any trapped electrons at every minimum and saddle on its way, and in r²SCAN has a barrier back of at least 0.15 eV. Its barrier is r²SCAN's highest saddle over the start, with no zero-point energy or correction for images. Where it has several, those within 0.1 eV of that one were tested too, and some lower ones, as where its prefactor is large. Its rate adds the waiting time over any of them that lengthens the wait by a quarter or more in some method. An untested one may still be the slowest. A rate is along that one way, and counts no time in any minimum but the start. A hop's end may fall further. A single hop may be undone, so these aren't the activation energies of diffusion. Climbing-image nudged elastic bands (NEBs) ran towards the likeliest neighbouring minima. A saddle was sought at each hump, and any that converged was relaxed down both sides, until saddles, or NEBs with no hump, joined the two ends, or a few rounds had run. The lowest hops found are given, with each sort of end in turn. Rates are from harmonic transition-state theory with quantum modes and no thermal expansion, times Skodje and Truhlar's tunnelling factor for a parabolic barrier. A prefactor is one saddle's rate divided by exp(−barrier/kT), so it includes the zero-point energy, which the barrier leaves out. Every method's rate has r²SCAN's prefactor, in which any other mode within 15 cm⁻¹ of zero counts as 15. The modes are the whole cell's, at the lower cutoff. Structures and charges are r²SCAN's. A metal counts as bonded to O and to H within 2.35 and 2.2 Å for Al, 2.6 and 2.35 Å for Sn and 2.5 and 2.25 Å for Zn. A bond to O is broken or made if it passes that by 0.15 Å on both sides. Coordinates are in Å from the O, the vacant site, the H or the middle of two H.", "film's_making": "The film is modelled by 6 cubic and periodic cells of 165 atoms, with no surface and no hydrogen of their own. They're fully oxidised (Al at +3, Sn at +4, Zn at +2), so no cation dopes them, and they have no carriers. A learned potential cooled each from a melt, at 30 K/ps from 1,900 to 700 K, at no pressure. Its cations began mixed at random, and cells so small can't show whether they would separate. r²SCAN relaxed the cells to zero pressure, though a cube keeps a shear stress, mostly of 1 to 2 GPa, and aged them: it put a vacancy (neutral, and +2) or a proton at each O, or a hydride beside each metal atom, relaxed, undid that and relaxed again, and kept forms that were over 0.04 eV lower with no O–O or metal–metal bond. A wider search can still find lower ones. A sputtered or ALD film isn't made so, and its structure may differ.", "known_errors": "A random sample of defects was repeated, across some tens of amorphous oxides of In or Sn with various other cations. At the same structures, 55 r²SCAN barriers differed in VASP by 0.04 eV (root mean square; 5% of their mean). Against the RPA at the same structures, 227 barriers differed by 14% of their mean in r²SCAN, 8% in HSE06, 7% in DD-PBE0 and 18% in HISS (root mean squares). On average r²SCAN's were 7% lower, and HISS's 7% higher. The following tests are of the same methods in amorphous In–Ga–Zn oxides, and not in this film. At 34 sites r²SCAN's search was repeated with twice the effort and another seed. Of their 50 lowest barriers, 37 stayed within 0.05 eV. The rest moved by a median of 24%, and three several-fold, mostly as the defect began in another form. At the full cutoff and with opposite finite differences, 12 hops' r²SCAN prefactors moved by 0.08 of a decade (root mean square; 20%), but the harmonic approximation itself wasn't tested. Converged again in cells eight times as large, in r²SCAN at the lower cutoff, 61 barriers moved by 0.10 eV (root mean square; 12% of their mean), and most where the defect rearranges the film widely. Nine more had saddles whose filled level lay over r²SCAN's conduction edge or within 0.3 eV of it, and at least four of those ionised. Even with their electrons kept at the defect, the nine fell by 25% on average (17% in HSE06 at those structures), and two by over 75%.", "lab_check": "Nothing that this method gives for defects in this film has been checked against measurements. Against six measured amorphous oxides with Sn or Mg, HSE06's gaps were on average 31% too narrow, and HISS's and DD-PBE0's 12 and 15% off (root mean squares). What follows is of the same method in oxides of In, Ga and Zn alone. We found no measured barrier or rate that is known to be this defect's, so these values are unchecked. Models of films' anneals and transistors' drift that were built on like calculations have missed their tests against measurements.", "cell": {"atoms": "Al10 Sn20 Zn40 O95", "side_Å": 12.66, "film's_density_g/cm³": 5.56}, "site": "cell 5, site 91 (Zn4), an O that was chosen at random, apart from its cell's others", "charges": [{"charge": "+1", "start": {"vacant_O_site_in_the_perfect_film": {"its_metals_(and_how_many_O_each_has)": "Zn at 1.90 Å (4 O), Zn at 1.96 Å (5 O), Zn at 1.98 Å (4 O), Zn at 2.01 Å (5 O)", "Bader_charge_e": -1.27, "electron's_potential_energy_over_the_mean_at_O_eV": 0.13}, "hydrogen_is": "H on metal", "hydrogen": [{"nearest_O_Å": 2.557, "its_metals": "Zn at 1.60 Å (3 O), Zn at 1.79 Å (4 O), Zn at 2.12 Å (4 O)", "Bader_charge_e": -0.44}]}, "search": "61 relaxations at neighbouring places, 43 NEBs and 46 saddles", "hops": [{"hop": "from H on metal to a hydroxyl", "saddles_on_the_way": 3, "H_moves_Å": [1.93], "film's_change": {"furthest_move": "Zn by 1.46 Å", "move_over_0.5_Å": "2 Zn and 1 O", "bonds_broken": "6 Zn–O", "bonds_made": "2 Zn–O"}, "saddle": {"its_unstable_mode_moves_most": "H", "hydrogen": [{"nearest_O_Å": 1.437, "next_O_Å": 2.71, "between_those_O_Å": 3.34, "nearest_O's_metals": "Zn at 2.01 Å (4 O), Zn at 2.04 Å (4 O), Sn at 2.17 Å (6 O)", "its_metals": "Zn at 1.68 Å (2 O), Zn at 1.88 Å (3 O)", "Bader_charge_e": 0.0}], "atoms_within_3.5_Å_of_the_moving_H_xyz": "H 0.00 0.00 0.00; O -1.34 -0.26 0.44; Zn 1.06 -0.82 1.02; Zn 1.42 1.07 -0.59; Sn -1.68 1.87 0.63; O 0.09 2.71 -0.07; Zn -1.73 -2.03 -0.51; Zn -1.47 -0.52 2.43; O -1.89 1.73 -1.51; O 0.47 -0.93 2.90; O -0.96 1.40 2.58; O 1.25 1.63 -2.46; O 1.95 -2.54 0.86; Zn 0.03 -1.23 -3.15; O -1.68 -1.72 -2.40; O -0.62 -3.36 0.35", "imaginary_wavenumber_cm⁻¹": 1158}, "end": {"hydrogen_is": "a hydroxyl", "hydrogen": [{"nearest_O_Å": 0.988, "next_O_Å": 2.8, "between_those_O_Å": 2.82, "nearest_O's_metals": "Zn at 2.04 Å (4 O), Zn at 2.18 Å (4 O), Sn at 2.29 Å (6 O)", "Bader_charge_e": 0.5}], "trapped_electrons": {"of_the_highest_filled_level": "Zn with 2 O has 18% (and gains 0.66 e), Zn with 3 O has 17% (and gains 0.47 e)", "closest_of_those_metals": "Zn–Zn at 2.40 Å, against 3.21 in the perfect film"}}, "end_over_the_start_eV": {"r²SCAN": 0.69, "HSE06": 0.61, "DD-PBE0": 0.61, "HISS": 0.6, "HSE06, relaxed": 0.61}, "barrier_eV": {"r²SCAN": 1.35, "HSE06": 1.37, "DD-PBE0": 1.39, "HISS": 1.41, "HSE06, relaxed": 1.37}, "barrier's_range_across_methods": {"eV": 0.06, "percent_of_their_mean": 5}, "zero-point_change_eV": -0.02, "rates": {"100 °C": {"prefactor_THz": 160.0, "log10_of_the_rate_per_second": {"r²SCAN": -4.0, "HSE06": -4.3, "DD-PBE0": -4.6, "HISS": -4.8, "HSE06, relaxed": -4.3}, "range_in_decades": 0.8, "H's_rate_over_D's": 2.9}, "250 °C": {"prefactor_THz": 87.0, "log10_of_the_rate_per_second": {"r²SCAN": 1.0, "HSE06": 0.8, "DD-PBE0": 0.5, "HISS": 0.4, "HSE06, relaxed": 0.7}, "range_in_decades": 0.6, "H's_rate_over_D's": 2.0}, "400 °C": {"prefactor_THz": 71.0, "log10_of_the_rate_per_second": {"r²SCAN": 3.8, "HSE06": 3.6, "DD-PBE0": 3.4, "HISS": 3.3, "HSE06, relaxed": 3.6}, "range_in_decades": 0.5, "H's_rate_over_D's": 1.7}}}, {"hop": "from H on metal to a hydroxyl", "saddles_on_the_way": 3, "H_moves_Å": [2.8], "film's_change": {"furthest_move": "Zn by 1.59 Å", "move_over_0.5_Å": "4 Zn and 1 O", "bonds_broken": "6 Zn–O", "bonds_made": "1 Sn–O and 3 Zn–O"}, "saddle": {"its_unstable_mode_moves_most": "H", "hydrogen": [{"nearest_O_Å": 1.387, "next_O_Å": 2.44, "between_those_O_Å": 2.86, "nearest_O's_metals": "Sn at 2.08 Å (6 O), Zn at 2.09 Å (4 O), Sn at 2.19 Å (6 O)", "its_metals": "Zn at 1.83 Å (3 O), Zn at 1.96 Å (3 O)", "Bader_charge_e": 0.08}], "atoms_within_3.5_Å_of_the_moving_H_xyz": "H 0.00 0.00 0.00; O 0.36 0.71 1.13; Zn -1.02 -1.45 -0.48; Zn -0.21 0.43 -1.91; O 1.43 1.35 -1.44; Zn 0.77 2.40 -0.01; O -1.40 -1.67 1.57; Sn -1.16 0.23 2.46; Zn 2.64 -0.04 -0.88; O -1.64 1.97 -1.45; O -2.79 0.67 1.24; O 2.87 -0.74 1.14; O 0.05 -3.16 -0.66; O 2.28 -1.83 -1.45; Sn 2.07 0.56 2.50; Zn 1.82 -2.74 0.33; O -3.01 -1.09 -0.84", "imaginary_wavenumber_cm⁻¹": 1274}, "end": {"hydrogen_is": "a hydroxyl", "hydrogen": [{"nearest_O_Å": 0.979, "next_O_Å": 2.46, "between_those_O_Å": 2.84, "nearest_O's_metals": "Sn at 2.11 Å (6 O), Zn at 2.14 Å (4 O), Sn at 2.28 Å (6 O)", "Bader_charge_e": 0.55}], "trapped_electrons": {"of_the_highest_filled_level": "Zn with 3 O has 20% (and gains 0.55 e), Zn with 3 O has 18% (and gains 0.54 e)", "closest_of_those_metals": "Zn–Zn at 2.42 Å, against 3.21 in the perfect film"}}, "end_over_the_start_eV": {"r²SCAN": 0.73, "HSE06": 0.68, "DD-PBE0": 0.71, "HISS": 0.77}, "barrier_eV": {"r²SCAN": 1.37, "HSE06": 1.45, "DD-PBE0": 1.5, "HISS": 1.62, "HSE06, relaxed": 1.43}, "barrier's_range_across_methods": {"eV": 0.25, "percent_of_their_mean": 17}, "zero-point_change_eV": -0.05, "rates": {"100 °C": {"prefactor_THz": 1300.0, "log10_of_the_rate_per_second": {"r²SCAN": -3.4, "HSE06": -4.5, "DD-PBE0": -5.2, "HISS": -6.8, "HSE06, relaxed": -4.2}, "range_in_decades": 3.4, "H's_rate_over_D's": 3.9}, "250 °C": {"prefactor_THz": 480.0, "log10_of_the_rate_per_second": {"r²SCAN": 1.5, "HSE06": 0.7, "DD-PBE0": 0.2, "HISS": -0.9, "HSE06, relaxed": 0.9}, "range_in_decades": 2.4, "H's_rate_over_D's": 2.2}, "400 °C": {"prefactor_THz": 330.0, "log10_of_the_rate_per_second": {"r²SCAN": 4.3, "HSE06": 3.6, "DD-PBE0": 3.3, "HISS": 2.4, "HSE06, relaxed": 3.8}, "range_in_decades": 1.9, "H's_rate_over_D's": 1.8}}, "notes": ["At the end, relaxing in HSE06 led to another structure, with a move of 0.5 Å, so that has no value."]}, {"hop": "H moves among the metals", "saddles_on_the_way": 2, "H_moves_Å": [4.07], "film's_change": {"furthest_move": "Zn by 1.51 Å", "move_over_0.5_Å": "4 Zn and 1 O", "bonds_broken": "5 Zn–O", "bonds_made": "3 Zn–O"}, "saddle": {"its_unstable_mode_moves_most": "H", "hydrogen": [{"nearest_O_Å": 2.357, "its_metals": "Zn at 1.53 Å (3 O)", "Bader_charge_e": -0.36}], "atoms_within_3.5_Å_of_the_moving_H_xyz": "H 0.00 0.00 0.00; Zn -0.37 -1.14 0.95; O 1.17 2.03 0.21; O -0.27 0.93 -2.23; Al 2.59 1.01 0.13; Sn -0.33 2.54 -1.09; O -2.10 -1.90 0.49; O 0.69 -0.54 2.79; O -2.07 2.23 0.09; O 0.73 -2.76 1.31; Zn -1.58 2.03 1.87; Zn 1.48 0.34 -2.79; O 2.90 -0.37 1.30; O 3.00 0.44 -1.50; Zn -3.32 -0.83 -0.43; Al 1.91 -1.78 2.25", "imaginary_wavenumber_cm⁻¹": 243}, "end": {"hydrogen_is": "H on metal", "hydrogen": [{"nearest_O_Å": 2.527, "its_metals": "Zn at 1.58 Å (3 O), Al at 2.15 Å (4 O)", "Bader_charge_e": -0.47}]}, "end_over_the_start_eV": {"r²SCAN": 1.93, "HSE06": 1.88, "DD-PBE0": 1.87, "HISS": 1.86}, "barrier_eV": {"r²SCAN": 2.1, "HSE06": 2.1, "DD-PBE0": 2.08, "HISS": 2.05, "HSE06, relaxed": 2.11}, "barrier's_range_across_methods": {"eV": 0.06, "percent_of_their_mean": 3}, "zero-point_change_eV": 0.04, "rates": {"100 °C": {"prefactor_THz": 2.8, "log10_of_the_rate_per_second": {"r²SCAN": -15.9, "HSE06": -15.9, "DD-PBE0": -15.7, "HISS": -15.2, "HSE06, relaxed": -16.0}, "range_in_decades": 0.8, "H's_rate_over_D's": 1.4}, "250 °C": {"prefactor_THz": 3.8, "log10_of_the_rate_per_second": {"r²SCAN": -7.6, "HSE06": -7.7, "DD-PBE0": -7.5, "HISS": -7.1, "HSE06, relaxed": -7.7}, "range_in_decades": 0.6, "H's_rate_over_D's": 1.3}, "400 °C": {"prefactor_THz": 4.5, "log10_of_the_rate_per_second": {"r²SCAN": -3.1, "HSE06": -3.1, "DD-PBE0": -3.0, "HISS": -2.7, "HSE06, relaxed": -3.1}, "range_in_decades": 0.5, "H's_rate_over_D's": 1.3}}, "notes": ["At the end, relaxing in HSE06 led to another structure, with a move of 0.5 Å, so that has no value."]}]}], "note_on_the_runs": "A run of rough relaxations has up to four, with the time of all and the steps of the longest.", "run_times": ["rough r²SCAN relaxations of a search, in our DFT code, 23 runs (165 atoms): 461 to 2,240 s each on 4 vCPUs (AMD EPYC, Intel Xeon).", "rough r²SCAN bands, with their saddles and descents, in our DFT code, 43 runs (165 atoms): 151 to 5,563 s each on 4 vCPUs (AMD EPYC, Intel Xeon).", "r²SCAN saddle search and single point, in our DFT code, 3 runs (165 atoms): 293 to 671 s each on 8 vCPUs (Intel Xeon).", "single points in HSE06, DD-PBE0, HISS, with the search for lower states, in our DFT code, 6 runs (165 atoms): 39 to 74 s each on one H100.", "HSE06 saddle search and single point, in our DFT code, 3 runs (165 atoms): 25 to 64 s each on one H100.", "r²SCAN relaxation and single point, in our DFT code, 3 runs (165 atoms): 200 to 553 s each on 8 vCPUs (Intel Xeon).", "HSE06 relaxation and single point, in our DFT code, 3 runs (165 atoms): 22 to 44 s each on one H100.", "the whole cell's rough r²SCAN force constants, by finite differences, in our DFT code, 4 runs (165 atoms): 188 to 251 s each on one H100."]}